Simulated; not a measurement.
{"series": "Pairs of Si on a site of Hf with a defect on a site of Hf in zircon-type HfSiO4, at the charge -2", "what_changes": "the partner", "about": "These values are gathered from the members' own records, and the series may have further members that aren't given here. A pair of members is compared in the methods that have both. The methods disagree on it if two put it in opposite orders, each by more than any stated margin, and it's otherwise too close to tell if one is within that margin. Signs are counted likewise. A percentage is null where the mean size is within the margin. Agreement between methods doesn't show that they're right.", "quantities": [{"quantity": "the relaxation volume with the Fermi level tied to the valence band's edge, in Å³", "methods_and_checks": ["Plane-wave PAW DFT, from supercells' stresses, with each method on its own lattice. Against measurements, and as a share of their mean size, HSE06 missed the volumes of 12 dopants in Si, Ge, GaAs and diamond by 20% on average, the pressure shifts of 16 levels in Si, Ge, GaAs and InP by 19%, and the traceless dipoles of 6 defects in Si and diamond by 26%, with every clear sign right. Most of those levels' shifts are largely the band's own. No other host was checked, and so no oxide or nitride."], "members": [{"member": "La on a site of Hf", "HSE06": 21.2, "DD-r²SCAN": 20.7, "r²SCAN": 21.0}, {"member": "Si on a site of Hf", "HSE06": 11.9, "DD-r²SCAN": 11.0, "r²SCAN": 11.4, "HSEsol": 11.0}, {"member": "a vacancy of Hf", "HSE06": 9.5, "DD-r²SCAN": 7.5, "r²SCAN": 7.7}], "agreement": {"margin": 0.7, "all methods": {"on_each_member's_sign": {"agree": 3, "disagree": 0}, "on_each_pair's_order": {"agree": 3, "disagree": 0}}, "DD-r²SCAN against HSE06": {"on_each_member's_sign": {"agree": 3, "disagree": 0}, "on_each_pair's_order": {"agree": 3, "disagree": 0}, "mean_difference": -1.13, "mean_absolute_difference_as_percent_of_the_mean_size": 8.0, "mean_absolute_difference_in_changes_between_members_as_percent_of_their_mean_size": 12.8}, "r²SCAN against HSE06": {"on_each_member's_sign": {"agree": 3, "disagree": 0}, "on_each_pair's_order": {"agree": 3, "disagree": 0}, "mean_difference": -0.833, "mean_absolute_difference_as_percent_of_the_mean_size": 5.9, "mean_absolute_difference_in_changes_between_members_as_percent_of_their_mean_size": 13.7}}}]}